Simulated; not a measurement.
{"formula": "AgRh2F12", "space_group": "P-1", "property": "infrared spectrum", "method": {"name": "PBEsol+U (U = 5 eV on Ag and 3.5 eV on Rh), from the harmonic vibrations at Γ and the Born charges", "program": "dft", "known_error": "In our tests of r²SCAN on 200 measured infrared and Raman lines of 41 crystals, half of the frequencies were within 1.6% and nine in ten within 7%, soft ones worst, but no intensity was compared with a measurement; none of those tests was on a magnet or was in PBEsol+U."}, "notes": ["By symmetry, the optical modes are 21Ag, seen in Raman spectra alone; and 21Au, seen in infrared spectra alone.", "Only a few kinds of bond are examined in naming a mode's motion, so it may also stretch others.", "The lines are at their harmonic, transverse frequencies. Stability away from Γ wasn't calculated. Intensities are areas, averaged over directions and for a mole of the formula as it's written. A relative one has the largest as 100, and is null where symmetry forbids the line. Only the main shares of the kinetic energy are given.", "HSE06, or a U, can also open a gap in a crystal that is really a metal, and an insulator's response then doesn't apply to it.", "The remaining notes are on the crystal's structure and ground state.", "Without a U, r²SCAN+rVV10 can turn an insulating oxide or halide with moments into a metal.", "r²SCAN+rVV10 can give a metal moments that are too large, or that the real one lacks, and can choose the wrong order."], "caution": "Some of these results are doubtful; see the notes after them.", "structure": {"cell": {"a": 4.954, "b": 5.535, "c": 8.475, "alpha": 75.91, "beta": 90.57, "gamma": 61.66}, "sites": [["Ag", "1a", 0, 0, 0], ["Rh", "2i", 0.25, 0.5137, 0.7363], ["F", "2i", 0.1741, 0.2596, 0.2906], ["F", "2i", 0.2126, 0.2773, 0.6296], ["F", "2i", 0.2419, 0.2822, 0.9366], ["F", "2i", 0.2824, 0.7433, 0.5533], ["F", "2i", 0.3083, 0.7359, 0.8617], ["F", "2i", 0.3075, 0.734, 0.2278]], "relaxed_in": "r²SCAN+rVV10", "starting_structure": "a guess, made by putting other elements into another crystal's structure, and relaxing or resizing it with learned potentials"}, "values": {"infrared_active_lines": 21, "strongest_line_cm-1": 508, "its_intensity_km_per_mol": 579, "total_intensity_km_per_mol": 2747, "highest_polar_longitudinal_frequency_cm-1": 712, "lines": [{"frequency_cm-1": 31, "symmetry": "Ag", "relative_intensity": null, "raman_active": true, "kinetic_energy": "F 60%, Rh 40%", "motion": "shifts RhF₆ groups"}, {"frequency_cm-1": 38, "symmetry": "Au", "relative_intensity": 0, "raman_active": false, "kinetic_energy": "F 73%, Ag 24%", "motion": "turns RhF₆ groups"}, {"frequency_cm-1": 54, "symmetry": "Ag", "relative_intensity": null, "raman_active": true, "kinetic_energy": "F 63%, Rh 37%", "motion": "shifts RhF₆ groups"}, {"frequency_cm-1": 57, "symmetry": "Au", "relative_intensity": 0, "raman_active": false, "kinetic_energy": "F 92%", "motion": "turns RhF₆ groups"}, {"frequency_cm-1": 63, "symmetry": "Ag", "relative_intensity": null, "raman_active": true, "kinetic_energy": "F 65%, Rh 35%", "motion": "shifts RhF₆ groups"}, {"frequency_cm-1": 77, "symmetry": "Au", "relative_intensity": 0, "raman_active": false, "kinetic_energy": "F 79%, Ag 19%", "motion": "turns RhF₆ groups"}, {"frequency_cm-1": 79, "symmetry": "Ag", "relative_intensity": null, "raman_active": true, "kinetic_energy": "F 95%", "motion": "turns RhF₆ groups"}, {"frequency_cm-1": 91, "symmetry": "Ag", "relative_intensity": null, "raman_active": true, "kinetic_energy": "F 86%", "motion": "turns RhF₆ groups"}, {"frequency_cm-1": 101, "symmetry": "Au", "relative_intensity": 7, "raman_active": false, "kinetic_energy": "Ag 61%, F 32%"}, {"frequency_cm-1": 137, "symmetry": "Ag", "relative_intensity": null, "raman_active": true, "kinetic_energy": "F 86%", "motion": "turns RhF₆ groups"}, {"frequency_cm-1": 149, "symmetry": "Au", "relative_intensity": 10, "raman_active": false, "kinetic_energy": "Ag 50%, F 44%"}, {"frequency_cm-1": 178, "symmetry": "Au", "relative_intensity": 6, "raman_active": false, "kinetic_energy": "F 65%, Ag 31%"}, {"frequency_cm-1": 190, "symmetry": "Au", "relative_intensity": 0, "raman_active": false, "kinetic_energy": "F 95%", "motion": "bends RhF₆ groups"}, {"frequency_cm-1": 190, "symmetry": "Ag", "relative_intensity": null, "raman_active": true, "kinetic_energy": "F 99%", "motion": "bends RhF₆ groups"}, {"frequency_cm-1": 212, "symmetry": "Ag", "relative_intensity": null, "raman_active": true, "kinetic_energy": "F 97%", "motion": "bends RhF₆ groups"}, {"frequency_cm-1": 213, "symmetry": "Au", "relative_intensity": 2, "raman_active": false, "kinetic_energy": "F 88%", "motion": "bends RhF₆ groups"}, {"frequency_cm-1": 223, "symmetry": "Ag", "relative_intensity": null, "raman_active": true, "kinetic_energy": "F 99%", "motion": "bends RhF₆ groups"}, {"frequency_cm-1": 223, "symmetry": "Au", "relative_intensity": 2, "raman_active": false, "kinetic_energy": "F 97%", "motion": "bends RhF₆ groups"}, {"frequency_cm-1": 231, "symmetry": "Au", "relative_intensity": 1, "raman_active": false, "kinetic_energy": "F 92%", "motion": "bends RhF₆ groups"}, {"frequency_cm-1": 246, "symmetry": "Ag", "relative_intensity": null, "raman_active": true, "kinetic_energy": "F 96%", "motion": "bends RhF₆ groups"}, {"frequency_cm-1": 252, "symmetry": "Ag", "relative_intensity": null, "raman_active": true, "kinetic_energy": "F 89%", "motion": "bends RhF₆ groups"}, {"frequency_cm-1": 252, "symmetry": "Ag", "relative_intensity": null, "raman_active": true, "kinetic_energy": "F 96%", "motion": "bends RhF₆ groups"}, {"frequency_cm-1": 252, "symmetry": "Au", "relative_intensity": 4, "raman_active": false, "kinetic_energy": "F 88%", "motion": "bends RhF₆ groups"}, {"frequency_cm-1": 270, "symmetry": "Au", "relative_intensity": 4, "raman_active": false, "kinetic_energy": "F 74%, Rh 22%", "motion": "bends RhF₆ groups"}, {"frequency_cm-1": 273, "symmetry": "Ag", "relative_intensity": null, "raman_active": true, "kinetic_energy": "F 81%, Rh 19%", "motion": "bends RhF₆ groups"}, {"frequency_cm-1": 277, "symmetry": "Au", "relative_intensity": 8, "raman_active": false, "kinetic_energy": "F 78%, Rh 20%", "motion": "bends RhF₆ groups"}, {"frequency_cm-1": 309, "symmetry": "Ag", "relative_intensity": null, "raman_active": true, "kinetic_energy": "F 90%", "motion": "bends RhF₆ groups"}, {"frequency_cm-1": 320, "symmetry": "Ag", "relative_intensity": null, "raman_active": true, "kinetic_energy": "F 85%", "motion": "bends RhF₆ groups"}, {"frequency_cm-1": 346, "symmetry": "Au", "relative_intensity": 3, "raman_active": false, "kinetic_energy": "F 80%", "motion": "bends RhF₆ groups"}, {"frequency_cm-1": 354, "symmetry": "Au", "relative_intensity": 4, "raman_active": false, "kinetic_energy": "F 78%", "motion": "bends RhF₆ groups"}, {"frequency_cm-1": 467, "symmetry": "Ag", "relative_intensity": null, "raman_active": true, "kinetic_energy": "F 93%", "motion": "stretches Rh–F antisymmetrically"}, {"frequency_cm-1": 479, "symmetry": "Ag", "relative_intensity": null, "raman_active": true, "kinetic_energy": "F 90%", "motion": "stretches Rh–F antisymmetrically"}, {"frequency_cm-1": 493, "symmetry": "Au", "relative_intensity": 47, "raman_active": false, "kinetic_energy": "F 94%", "motion": "stretches Rh–F antisymmetrically"}, {"frequency_cm-1": 508, "symmetry": "Au", "relative_intensity": 100, "raman_active": false, "kinetic_energy": "F 92%", "motion": "stretches Rh–F antisymmetrically"}, {"frequency_cm-1": 587, "symmetry": "Au", "relative_intensity": 36, "raman_active": false, "kinetic_energy": "F 92%", "motion": "stretches Rh–F"}, {"frequency_cm-1": 593, "symmetry": "Ag", "relative_intensity": null, "raman_active": true, "kinetic_energy": "F 95%", "motion": "stretches Rh–F"}, {"frequency_cm-1": 652, "symmetry": "Ag", "relative_intensity": null, "raman_active": true, "kinetic_energy": "F 80%, Rh 20%", "motion": "stretches Rh–F antisymmetrically"}, {"frequency_cm-1": 654, "symmetry": "Au", "relative_intensity": 63, "raman_active": false, "kinetic_energy": "F 81%, Rh 19%", "motion": "stretches Rh–F antisymmetrically"}, {"frequency_cm-1": 658, "symmetry": "Au", "relative_intensity": 86, "raman_active": false, "kinetic_energy": "F 81%, Rh 19%", "motion": "stretches Rh–F"}, {"frequency_cm-1": 666, "symmetry": "Ag", "relative_intensity": null, "raman_active": true, "kinetic_energy": "F 79%, Rh 21%", "motion": "stretches Rh–F antisymmetrically"}, {"frequency_cm-1": 682, "symmetry": "Au", "relative_intensity": 89, "raman_active": false, "kinetic_energy": "F 77%, Rh 23%", "motion": "stretches Rh–F antisymmetrically"}, {"frequency_cm-1": 702, "symmetry": "Ag", "relative_intensity": null, "raman_active": true, "kinetic_energy": "F 76%, Rh 24%", "motion": "stretches Rh–F antisymmetrically"}]}, "ground_state": {"method": "r²SCAN+rVV10", "program": "dft", "energy_above_hull_meV_per_atom": 0, "magnetic_order": "ferromagnetic", "kind_of_order_is_decided_in_this_method": false}, "notes_on_the_results": {"notes": ["In r²SCAN+rVV10 the gap is under 0.3 eV, so the crystal was relaxed again in PBEsol+U, with a U of 5 eV on Ag and 3.5 eV on Rh. These results are for that crystal, and the structure that is given is the one from which it began. The new cell is 17.1% larger, and its gap on the k-mesh is 0.53 eV.", "The second strongest line, at 682 cm⁻¹, is 89% as strong as the strongest, so a small error could make them change places.", "The Born charges, as means over directions and each element's atoms, are 2.33 for Ag, 3.32 for Rh and −0.75 for F. A line's dipole needn't follow from the mean Born charges, since their principal values run from 1.56 to 3.56 for Ag and from −2.07 to −0.06 for F.", "In PBEsol+U the crystal relaxed again to a c axis 7% longer than the given structure's. So the given structure's own values may differ.", "The crystal has no gap in r²SCAN+rVV10, and a separate run found one of 1.69 eV in HSE06.", "The remaining notes are on the crystal's structure and ground state.", "The magnetic order is undecided, since the lowest states are too close to rank with confidence.", "The ground state leaves out spin–orbit coupling, which is strong on Rh, and can change or remove the moments, and with them the order and any gap."]}, "run_times": {"this_property": ["PBEsol+U single point, 8 runs (15 atoms, spin-polarised): from 11 s (24 k-points, light settings) to 37 s (48 k-points) on 4 vCPUs (Intel Xeon), summing to 3.1 min.", "PBEsol+U single point (15 atoms, 192 k-points, spin-polarised): 24 s on 16 vCPUs (Intel Xeon).", "PBEsol+U search for the lowest filling of the orbitals, 2 runs (15 atoms, 18 k-points, spin-polarised, light settings): 16 s to 1.9 min each on 4 vCPUs (Intel Xeon).", "PBEsol+U relaxation, 3 runs (15 atoms, spin-polarised): from 18 s (168 k-points, 2 steps) to 64 s (108 k-points, 14 steps) on 16 vCPUs (Intel Xeon), summing to 1.9 min.", "PBEsol+U single point with band energies, 3 runs (15 atoms, 168 k-points, spin-polarised): from 22 s (bands at 15 k-points) to 57 s (bands at 307 k-points) on 16 vCPUs (Intel Xeon), summing to 1.8 min.", "PBEsol+U DFPT Γ-point phonons, permittivity and Born charges with their ground state (15 atoms, 168 k-points, further k-points of its own for the field's response, spin-polarised): 6.9 min on 16 vCPUs (Intel Xeon).", "Together these used 3.3 vCPU-hours."]}}